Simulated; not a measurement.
{"series": "Competing phases: a (hkl) superlattice of rock-salt MgO and BeO, with 7 and 1 planes of cations in turn, stress-free", "what_changes": "the layers' plane", "about": "These values are gathered from the members' own records, and the series may have further members that aren't given here. A pair of members is compared in the methods that have both. The methods disagree on it if two put it in opposite orders, each by more than any stated margin, and it's otherwise too close to tell if one is within that margin. Signs are counted likewise. A percentage is null where the mean size is within the margin. Agreement between methods doesn't show that they're right.", "quantities": [{"quantity": "its energy over the compounds into which it could split, in meV per formula unit", "methods_and_checks": ["DFT in VASP at 0 K, in small ordered cells, from structures that the learned potential PET-MAD proposed. Each functional has its own relaxations, but for HSE06, which is on the r²SCAN+rVV10 structures. For such cells it has no check against measurements."], "members": [{"member": "(001)", "r²SCAN+rVV10": 150.7, "PBEsol": 144.4, "LDA": 150.4, "HSE06": 148.3}, {"member": "(110)", "r²SCAN+rVV10": 129.1, "PBEsol": 126.2, "LDA": 133.0, "HSE06": 126.9}], "agreement": {"margin": 1.5, "all methods": {"on_each_member's_sign": {"agree": 2, "disagree": 0}, "on_each_pair's_order": {"agree": 1, "disagree": 0}}, "PBEsol against r²SCAN+rVV10": {"on_each_member's_sign": {"agree": 2, "disagree": 0}, "on_each_pair's_order": {"agree": 1, "disagree": 0}, "mean_difference": -4.6, "mean_absolute_difference_as_percent_of_the_mean_size": 3.3, "mean_absolute_difference_in_changes_between_members_as_percent_of_their_mean_size": 15.7}, "LDA against r²SCAN+rVV10": {"on_each_member's_sign": {"agree": 2, "disagree": 0}, "on_each_pair's_order": {"agree": 1, "disagree": 0}, "mean_difference": 1.8, "mean_absolute_difference_as_percent_of_the_mean_size": 1.5, "mean_absolute_difference_in_changes_between_members_as_percent_of_their_mean_size": 19.4}, "HSE06 against r²SCAN+rVV10": {"on_each_member's_sign": {"agree": 2, "disagree": 0}, "on_each_pair's_order": {"agree": 1, "disagree": 0}, "mean_difference": -2.3, "mean_absolute_difference_as_percent_of_the_mean_size": 1.6, "mean_absolute_difference_in_changes_between_members_as_percent_of_their_mean_size": 0.9}}}]}